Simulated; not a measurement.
{"material": "R-3m RbDyO₂(10-11) on F-43m ZnSe(110)", "family": "junctions of semiconductors and insulators", "design": {"substrate": "ZnSe", "film": "RbDyO2", "fit": 1}, "method": "One abrupt interface between two stoichiometric slabs in vacuum, at 0 K, with the film strained to the substrate. Indices are on the axes of each space group's standard setting. Each crystal was relaxed beforehand in r²SCAN+rVV10 in VASP. The learned potential PET-MAD ranked its faces and endings, and with D3 chose the arrangement, and but for magnetic metals and some other magnets set the film's thinning and inner displacements and each slab's far face, which DFT holds as they are. r²SCAN+rVV10 in our DFT code (PAW, 480 eV, dipole correction) relaxed up to 6 Å on each side of the interface, and the same atoms of each slab alone, for up to three pairs of endings. The values are those of the pair with the highest work of separation less the cost of its two cuts, which is the potential's less what the bare slabs gain in DFT. Band edges are those of the unstrained bulk crystals in HSE06, plus any spin–orbit shift from r²SCAN in VASP, lined up by the atoms' potentials in each slab's middle, and followed to the interface along any field there.", "check_against_measurements": {"summary": "The valence offsets were compared with published measurements on 103 pairs, whatever face was measured, and the conduction offsets on 40, many of them derived from measured gaps. They were 0.91 and 0.93 eV off (root mean square). Half of the valence offsets were within 0.38 eV, but 19 missed by over 1 eV, and the worst by 3.9 eV. Sorted afterwards, those with a face that is said to be made neutral by a partly filled plane, or with a warning of a field, did no better than predicting no change, and those with a gap of over 6 eV were about 1.2 eV off. The work and the dipole are unchecked. About a fifth of the library was added after this comparison: most of its magnets, ordered alloys and semimetals, every crystal of over 24 atoms, and those with Pr, Nd or a noble gas.", "properties": {"valence offset": {"bar": "missed, with a mean error in a change of 0.92 eV, against a bar of 0.35 and 1.76 for predicting no change", "least_change_taken_as_resolved": "0.95 eV"}, "conduction offset": {"bar": "missed, with a mean error in a change of 0.70 eV, against a bar of 0.35 and 1.42 for predicting no change", "least_change_taken_as_resolved": "0.95 eV"}}}, "known_limit": "Where our DFT code holds a lanthanide's 4f shell in the core, it uses pslibrary's PAW files with an added f projector. That projector was set by agreement with VASP, so a repeat in VASP isn't wholly independent. Our DFT code often warns that a k-mesh, which is shifted off Γ, lacks the crystal's symmetry. For 107 bulk crystals with that warning, the HSE06 gaps were within 0.1 eV of VASP's. Its effect on the slabs is untested.", "warnings": ["The 4f electrons of Dy are held in the core, as for a trivalent atom, by pslibrary's PAW files with an added f projector that was set by agreement with VASP.", "Nothing tests how far the two crystals would react in time, or whether this interface could be grown. Other faces, endings or oxygen contents can give very different values."], "caution": "Some of these results are doubtful; see the notes after them.", "substrate": {"formula": "ZnSe", "space_group": "F-43m", "lattice_lengths_A": [5.645, 5.645, 5.645], "face": "(110)", "cells_in_the_ending": 1, "outer_planes_before_relaxing": "ZnSe, ZnSe at 2.0 Å", "on_the_relaxed_bare_face": "each element's outermost atom lies at a depth of 0.0 Å for Se and 0.6 Å for Zn", "hse06_gap_eV": 2.34, "r2scan_rvv10_gap_without_spin_orbit_coupling_eV": 1.87, "spin_orbit_coupling_included": true, "bare_ionisation_energy_eV": 6.18, "bare_electron_affinity_eV": 3.84}, "film": {"formula": "RbDyO2", "space_group": "R-3m", "lattice_lengths_A": [3.466, 3.466, 19.428], "face": "(10-11)", "cells_in_the_ending": 2, "outer_planes_before_relaxing": "Rb, O₂ at 0.7 Å, Dy₂ at 1.5 Å, O₂ at 2.3 Å", "on_the_relaxed_bare_face": "each element's outermost atom lies at a depth of 0.0 Å for Rb, 1.4 Å for O and 2.2 Å for Dy", "note": "The lattice lengths are the unstrained crystal's, and the bare levels the strained film's.", "hse06_gap_eV": 5.04, "r2scan_rvv10_gap_without_spin_orbit_coupling_eV": 4.04, "spin_orbit_coupling_included": true, "bare_ionisation_energy_eV": 3.96, "bare_electron_affinity_eV": -1.08}, "fit": "2 cells of RbDyO₂(10-11) on 2 of ZnSe(110), with [1-210] along [1-1-2], in 45.1 Å² and 96 atoms; the film is strained by +4.1% and −4.7% in the plane and +0.4% along its normal", "values": {"valence_offset_eV": -0.65, "conduction_offset_eV": 2.05, "work_of_separation_J_per_m2": 0.77, "shortest_distance_across_A": 1.88, "interface_dipole_eV": -2.87, "alignment": "straddling (type I), with the lower conduction edge in ZnSe and the higher valence edge in ZnSe"}, "standard_errors": {}, "definitions": {"valence_offset_eV": "The film's valence edge less the substrate's.", "conduction_offset_eV": "The film's conduction edge less the substrate's.", "work_of_separation_J_per_m2": "The energy to part the interface into two relaxed slabs, with the film still strained.", "shortest_distance_across_A": "The shortest distance between an atom of the substrate and one of the film.", "interface_dipole_eV": "How far joining raises the film's levels against the substrate's, from where a common vacuum level puts them."}, "search": ["the learned potential PET-MAD, with D3's dispersion, relaxed 32 placings, and has a work of separation of 0.83 J/m² for this one", "ZnSe ends, before relaxing and in one cell of its face, in ZnSe, ZnSe at 2.0 Å", "RbDyO₂(10-11) is made neutral by a partly filled outer plane, and ends, before relaxing and in 2 cells of its face, in Rb, O₂ at 0.7 Å, Dy₂ at 1.5 Å, O₂ at 2.3 Å", "the potential has no spin, and was given Y in place of Dy"], "other_endings": [], "bonding": "shortest distance across 1.88 Å (O–Zn, the film's atom first); contacts within 1.17 times their covalent radii and 0.7 Å of both atoms' shortest: O–Zn 2.2 per nm² at 1.88 Å, Rb–Zn 2.2 per nm² at 3.20 Å, Rb–Se 8.9 per nm² at 3.37–3.92 Å, Dy–Se 2.2 per nm² at 3.44 Å", "structure": {"cell_A": [[3.991, 5.645, 0.0], [-3.991, 5.645, 0.0], [0.0, 0.0, 56.0]], "symbols": "Zn Se Zn Se Zn Se Zn Se Zn Se Zn Se Zn Se Zn Se Zn Se Zn Se Zn Se Zn Se Zn Se Zn Se Zn Se Zn Se Zn Se Zn Se Zn Se Zn Se Rb O O Dy Dy O O Rb Rb O O Dy Dy O O Rb Rb O O Dy Dy O O Rb Rb O O Dy Dy O O Rb Rb O O Dy Dy O O Rb Rb O O Dy Dy O O Rb Rb O O Dy Dy O O Rb", "substrate_atoms": 40, "positions_from_the_learned_potential_A": [[1.99, 3.24, 7.84], [-0.0, 10.0, 7.21], [0.0, 11.28, 9.28], [-2.0, 7.05, 9.38], [2.0, 2.83, 11.38], [0.0, 4.25, 11.33], [0.0, 0.0, 13.35], [-2.0, 7.06, 13.35], [2.0, 2.82, 15.34], [0.0, 4.23, 15.34], [0.0, 0.0, 17.34], [-2.0, 7.06, 17.34], [2.0, 2.82, 19.34], [0.0, 4.23, 19.34], [0.02, 0.03, 21.25], [-1.99, 7.08, 21.38], [1.96, 2.84, 23.41], [-0.01, 4.29, 23.44], [0.06, 0.53, 24.51], [-2.04, 7.16, 25.5], [-2.0, 3.24, 7.84], [-0.0, 4.36, 7.21], [0.0, 5.63, 9.28], [2.0, 7.05, 9.38], [-1.99, 2.83, 11.38], [0.0, 9.9, 11.33], [0.0, 5.64, 13.35], [2.0, 7.06, 13.35], [2.0, 8.47, 15.34], [-0.0, 9.88, 15.34], [0.0, 5.64, 17.34], [2.0, 7.06, 17.34], [2.0, 8.47, 19.34], [-0.0, 9.88, 19.34], [-0.01, 5.62, 21.37], [1.99, 7.04, 21.31], [-1.92, 2.78, 23.3], [0.04, 9.82, 23.21], [-0.04, 5.61, 25.56], [2.03, 7.04, 25.29], [-1.9, 2.95, 48.79], [0.13, 7.96, 47.1], [-1.95, 5.05, 47.11], [-1.73, 7.06, 46.22], [0.18, 9.95, 46.15], [0.16, 0.88, 45.46], [2.13, 3.64, 45.44], [1.47, 6.45, 45.13], [-0.52, 3.64, 45.07], [-1.17, 6.66, 44.13], [0.8, 9.51, 44.11], [-3.24, 6.03, 43.31], [-1.25, 8.84, 43.3], [2.73, 5.35, 42.5], [0.73, 2.53, 42.49], [0.06, 5.43, 41.84], [2.05, 8.25, 41.84], [-2.59, 5.52, 41.16], [-0.6, 8.34, 41.16], [3.37, 4.87, 40.35], [1.38, 2.04, 40.35], [1.35, 4.22, 39.53], [-0.64, 1.4, 39.53], [-1.29, 4.31, 38.86], [0.7, 7.13, 38.86], [0.05, 10.05, 38.18], [-1.94, 7.23, 38.18], [2.02, 3.75, 37.37], [0.03, 0.93, 37.37], [0.01, 3.1, 36.55], [2.0, 5.93, 36.55], [1.35, 8.84, 35.88], [-0.64, 6.02, 35.88], [-1.3, 8.93, 35.21], [-3.29, 6.11, 35.21], [0.68, 2.64, 34.39], [2.67, 5.46, 34.39], [-1.34, 1.99, 33.57], [0.65, 4.81, 33.57], [0.01, 7.73, 32.9], [-1.99, 4.9, 32.9], [1.32, 2.13, 32.24], [3.31, 5.0, 32.26], [-0.68, 1.48, 31.43], [1.3, 4.3, 31.41], [1.23, 6.45, 30.63], [-0.69, 3.64, 30.58], [-1.38, 6.71, 29.29], [0.59, 9.55, 30.03], [-0.1, 0.98, 29.22], [1.91, 3.88, 29.26], [1.83, 6.1, 28.55], [-0.16, 3.16, 28.48], [0.09, 5.1, 27.37], [1.77, 8.22, 28.14], [0.08, 9.48, 26.65]], "relaxed_positions_A": [[1.99, 3.24, 7.84], [-0.0, 10.0, 7.21], [0.0, 11.28, 9.28], [-2.0, 7.05, 9.38], [2.0, 2.83, 11.38], [0.0, 4.25, 11.33], [0.0, 0.0, 13.35], [-2.0, 7.06, 13.35], [2.0, 2.82, 15.34], [0.0, 4.23, 15.34], [0.0, 0.0, 17.34], [-2.0, 7.06, 17.34], [2.0, 2.82, 19.34], [0.0, 4.23, 19.34], [0.02, 0.03, 21.26], [-1.98, 7.08, 21.37], [1.97, 2.84, 23.42], [-0.01, 4.28, 23.44], [0.06, 0.54, 24.5], [-2.02, 7.15, 25.48], [-2.0, 3.24, 7.84], [-0.0, 4.36, 7.21], [0.0, 5.63, 9.28], [2.0, 7.05, 9.38], [-1.99, 2.83, 11.38], [0.0, 9.9, 11.33], [0.0, 5.64, 13.35], [2.0, 7.06, 13.35], [2.0, 8.47, 15.34], [0.0, 9.88, 15.34], [0.0, 5.64, 17.34], [2.0, 7.06, 17.34], [2.0, 8.47, 19.34], [0.0, 9.88, 19.34], [-0.01, 5.61, 21.39], [1.99, 7.04, 21.3], [-1.92, 2.78, 23.31], [0.04, 9.82, 23.21], [-0.02, 5.63, 25.58], [2.04, 7.05, 25.29], [-1.91, 2.96, 48.79], [0.12, 7.97, 47.1], [-1.96, 5.06, 47.11], [-1.74, 7.07, 46.22], [0.17, 9.96, 46.16], [0.15, 0.89, 45.47], [2.12, 3.65, 45.45], [1.46, 6.46, 45.13], [-0.53, 3.65, 45.07], [-1.18, 6.67, 44.14], [0.79, 9.52, 44.11], [-3.25, 6.04, 43.31], [-1.26, 8.85, 43.31], [2.72, 5.36, 42.5], [0.72, 2.54, 42.5], [0.05, 5.44, 41.84], [2.04, 8.26, 41.84], [-2.6, 5.53, 41.17], [-0.61, 8.35, 41.17], [3.36, 4.88, 40.35], [1.37, 2.06, 40.35], [1.34, 4.23, 39.54], [-0.65, 1.41, 39.54], [-1.3, 4.32, 38.86], [0.69, 7.15, 38.86], [0.04, 10.06, 38.19], [-1.95, 7.24, 38.19], [2.02, 3.76, 37.37], [0.02, 0.94, 37.37], [-0.0, 3.12, 36.56], [1.99, 5.94, 36.56], [1.34, 8.85, 35.88], [-0.65, 6.03, 35.88], [-1.3, 8.94, 35.21], [-3.3, 6.12, 35.21], [0.67, 2.65, 34.39], [2.66, 5.47, 34.39], [-1.35, 2.0, 33.58], [0.64, 4.82, 33.58], [-0.0, 7.74, 32.9], [-2.0, 4.92, 32.9], [1.31, 2.14, 32.23], [3.3, 5.01, 32.26], [-0.69, 1.5, 31.45], [1.29, 4.31, 31.43], [1.22, 6.47, 30.65], [-0.71, 3.66, 30.59], [-1.4, 6.74, 29.33], [0.58, 9.55, 30.06], [-0.11, 0.99, 29.22], [1.91, 3.88, 29.28], [1.82, 6.12, 28.59], [-0.18, 3.18, 28.52], [0.1, 5.12, 27.38], [1.75, 8.24, 28.16], [0.06, 9.51, 26.71]], "largest_force_eV_per_A": 0.05}, "notes_on_the_results": {"warnings": ["Alone, the slab of RbDyO₂ has states deep in its gap, as a face that isn't fully reconstructed does. Its bare levels, the dipole and the work may therefore be far from a real surface's, and so may the line-up where the crystals hardly bond.", "The joined cell has rearranged, moving an atom of Rb in RbDyO₂ by 1.4 Å, and another search could end elsewhere."]}, "run_times": ["structure search with the learned potential PET-MAD and D3 (96 atoms): 137 s on 16 vCPUs (Intel Xeon).", "r²SCAN+rVV10 potentials and edges of a bulk crystal in our DFT code, 2 runs (2 to 4 atoms): 5 to 6 s each on 16 vCPUs (AMD EPYC, Intel Xeon).", "HSE06 band edges of a bulk crystal in our DFT code (2 atoms): 6 s on 16 vCPUs (AMD EPYC).", "HSE06 band edges of a bulk crystal in our DFT code (4 atoms): 16 s on 16 vCPUs (AMD EPYC).", "r²SCAN+rVV10 relaxation of a slab in our DFT code, 3 runs (40 to 96 atoms): 72 to 1,508 s each on 16 vCPUs (Intel Xeon).", "r²SCAN+rVV10 single point of a slab in our DFT code, 3 runs (40 to 96 atoms): 34 to 172 s each on 16 vCPUs (AMD EPYC)."]}